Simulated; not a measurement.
{"formula": "Sr2Ca3Si7", "space_group": "P-62m", "property": "orbital make-up of the electronic states", "method": {"name": "r²SCAN, with Löwdin's projections of the states", "program": "our DFT code", "known_error": "In our tests on 61 crystals, our DFT code and VASP agreed within 0.05 eV on a centre and 1 point on a share nine times in ten, but another choice of orbitals often changes a share by 10 to 60% of itself, and typically moves a centre by 0.1 eV, or by 0.3 for an early metal's d and 0.7 for a metal's p."}, "notes": ["Our DFT code projects the states on free atoms' orbitals, made orthogonal by Löwdin's method, and our own script averages over energy, so counts and shares are approximate.", "A shell's centre is the mean energy of the middle 80% of its filled states, over all its element's atoms, and its marks are the means around their 10% and 90% points. Its count includes its share of the bonds, so a formally empty shell has one too.", "Energies are from the Fermi level, and states are counted down to −17 eV. A shell may have gaps between its marks, so its centre is a mean and needn't be a level. Weight in a distant band can pull a mark far out, and the centre too.", "Densities of states are of both spins, and are converged to about 5%, except beside narrow peaks and in dips. Those at the Fermi level are averaged over about 0.1 eV, so beside a steep edge they take in its tail.", "The rest of the states lies in shells that aren't named, such as most elements' outer s, or in no orbital, as between the atoms. Most metals' empty p shells aren't projected on, so their neighbours' counts and shares take in part of that weight.", "The empty d shells of Sr and Ca are projected on for the shares, and not for the counts.", "The d shells of Sr and Ca are wide enough to take in part of the neighbours' states, so their weight at the Fermi level can be too high."], "structure": {"cell": {"a": 8.99, "c": 4.016}, "sites": [["Sr", "2c", "1/3", "2/3", 0], ["Ca", "3g", 0.2525, 0, 0.5], ["Si", "1a", 0, 0, 0], ["Si", "3f", 0.7353, 0, 0], ["Si", "3g", 0.5876, 0, 0.5]], "relaxed_in": "r²SCAN", "starting_structure": "a guess, made by putting other elements into another crystal's structure, and relaxing or resizing it with learned potentials"}, "values": {"filled_shells": {"Si 3p": {"electrons_per_atom": 3.4, "centre_eV": -3.13, "lower_mark_eV": -7.4, "upper_mark_eV": -0.8}}, "states_at_the_fermi_level_per_eV_per_atom": 0.24, "mean_states_per_eV_per_atom_in_ranges_from_the_fermi_level": {"−1.5 to 0 eV": 0.36, "−0.3 to 0 eV": 0.3, "0 to 0.3 eV": 0.28, "0 to 1.5 eV": 0.36}, "shares_at_the_fermi_level_percent": {"Si 3p": 36, "Ca 3d": 27, "Sr 4d": 18, "the rest": 19}, "states_at_the_fermi_level_per_eV_per_atom_of_its_element": {"Sr 4d": 0.25, "Ca 3d": 0.26, "Si 3p": 0.15}}, "ground_state": {"method": "r²SCAN", "program": "our DFT code", "energy_above_hull_meV_per_atom": 0, "magnetic_order": "none"}, "notes_on_the_results": {"notes": ["Within 1.5 eV of the Fermi level the density of states, per eV and atom and averaged over about 0.1 eV, is highest (0.58) at +1.20 eV. It stays above half of that from +0.93 to +1.38 eV. Within 1.5 eV of the Fermi level it is lowest (0.23) at +1.45 eV."]}, "run_times": {"this_property": ["Our DFT code, r²SCAN single point with density of states, 2 runs (12 atoms, 225 k-points, 1,296-point k-mesh for the density of states): 25 to 29 s each on 16 vCPUs (AMD EPYC).", "Of these, the runs added for the analysis of the shells (methods run: r²SCAN) used 6.7 vCPU-minutes.", "Of these, the runs added for the analysis of the Fermi level (methods run: r²SCAN) used 7.7 vCPU-minutes.", "A calculation may also rest on runs that weren't added for it."]}}